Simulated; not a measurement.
{"formula": "RaTa6O16", "space_group": "Amm2", "property": "effective masses", "method": {"name": "r²SCAN without spin–orbit coupling or phonons, as the bare bands' conductivity masses, averaged over each edge's carriers at 300 K", "program": "The DFT code and BoltzTraP2 26.3.1", "known_error": "In our tests against HSE06 with spin–orbit coupling, r²SCAN's mean masses were 8% off for the electrons of 12 semiconductors and 13% off for the holes of nine, which were mostly too light."}, "notes": ["A carrier's mass is the harmonic mean over directions.", "The distance to the next band is the least at one k-point, among the states within 0.1 eV of the edge.", "Spin–orbit coupling on its heavy atoms can change the masses markedly.", "Coordinates of k are in the reciprocal axes of the conventional cell.", "The remaining notes are on the crystal's structure and ground state.", "Nearly all the compounds of Ra from which the hull is built are copies of like elements' compounds, so a missing competing phase is likelier than usual.", "The gap in r²SCAN is typically 20 to 30% too narrow, by our tests."], "structure": {"cell": {"a": 3.886, "b": 10.285, "c": 15.258}, "sites": [["Ra", "2a", 0, 0, 0.0023], ["Ta", "2b", 0.5, 0, 0.1996], ["Ta", "2b", 0.5, 0, 0.4117], ["Ta", "4e", 0.5, 0.1856, 0.5867], ["Ta", "4e", 0.5, 0.1862, 0.8335], ["O", "2a", 0, 0, 0.1923], ["O", "2a", 0, 0, 0.4081], ["O", "2b", 0.5, 0, 0.5458], ["O", "2b", 0.5, 0, 0.8755], ["O", "4d", 0, 0.1788, 0.8516], ["O", "4d", 0, 0.1915, 0.5835], ["O", "4e", 0.5, 0.1218, 0.2996], ["O", "4e", 0.5, 0.1274, 0.1023], ["O", "4e", 0.5, 0.151, 0.7129], ["O", "4e", 0.5, 0.2005, 0.4513]], "relaxed_in": "r²SCAN", "starting_structure": "a guess, made by putting other elements into another crystal's structure, with its cell estimated from like compounds, by learned potentials and a fit to DFT's volumes"}, "values": {"electron_mass_mₑ": 0.7, "electron_masses_by_direction_mₑ": {"along a": 0.35, "along b": 0.77, "along c": 6.6}, "electron_density_of_states_mass_mₑ": 1.5, "effective_density_of_conduction_states_at_300_K_per_cm3": 4.5e+19, "conduction_bottom_at": "zone-boundary point k = (0, 0.5, 0.5)", "distance_to_the_next_conduction_band_eV": 0.07, "hole_mass_mₑ": 2.6, "hole_masses_by_direction_mₑ": {"along a": 1.4, "along c": 2.9, "along b": 13}, "hole_density_of_states_mass_mₑ": 3.4, "effective_density_of_valence_states_at_300_K_per_cm3": 1.5e+20, "valence_top_at": "zone-boundary point k = (0.5, 0, 1)", "distance_to_the_next_valence_band_eV": 0.12}, "ground_state": {"method": "r²SCAN", "program": "dft", "energy_above_hull_meV_per_atom": 14, "magnetic_order": "none"}, "run_times": {"this_property": ["r²SCAN single point with band energies, 6 runs (23 atoms, 40 k-points): from 34 s (bands at 36 k-points) to 2.0 min (bands at 252 k-points) on 16 vCPUs, summing to 7.5 min.", "BoltzTraP2, band interpolation and Boltzmann transport (23 atoms, 8 bands, 679 irreducible k-points): 21 s on 4 vCPUs (Intel Xeon).", "Together these used 2.0 vCPU-hours."]}}